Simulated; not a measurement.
{"material": "Fm-3m Pt(111) on P4₂/mnm SnO₂(101)", "family": "metals on semiconductors and insulators", "design": {"substrate": "SnO2", "film": "Pt", "fit": 1}, "method": "One abrupt interface between two stoichiometric slabs in vacuum, at 0 K, with the film strained to the substrate. Indices are on the axes of each space group's standard setting. Each crystal was relaxed beforehand in r²SCAN+rVV10 in VASP. The learned potential PET-MAD ranked its faces and endings, and with D3 chose the arrangement, and but for magnetic metals and some other magnets set the film's thinning and inner displacements and each slab's far face, which DFT holds as they are. r²SCAN+rVV10 in our DFT code (PAW, 480 eV, dipole correction) relaxed up to 6 Å on each side of the interface, and the same atoms of each slab alone, for up to three pairs of endings. The values are those of the pair with the highest work of separation less the cost of its two cuts, which is the potential's less what the bare slabs gain in DFT. Band edges are those of the unstrained bulk crystals in HSE06, plus any spin–orbit shift from r²SCAN in VASP, lined up by the atoms' potentials in each slab's middle, and followed to the interface along any field there.", "check_against_measurements": {"summary": "The barriers were compared with published measurements on 249 pairs, whatever face was measured and with a pair's two barriers related by its measured gap, and were 0.45 eV off for electrons and 0.53 for holes (root mean square), with the largest misses on wide gaps. Their differences between two substrates under one metal beat predicting none, though for electrons only narrowly without the gaps of over 5 eV, but those between two metals on one substrate didn't: they were 0.44 eV off against 0.38, though 70% of those measured at 0.2 eV or more had the right sign. The works were compared with those of 62 pairs, mostly from liquid drops on ceramics or glass and then raised by 28% (the median by which the solid metals' calculated surface energies exceed their liquids' measured surface tensions), and were 0.76 J/m² too high on average, most of all on nitrides, SiC and diamond, and their differences were worse than predicting none (1.04 against 0.54 J/m²). The dipole is unchecked. Where two metals' barriers were calculated to differ by 0.65 eV or more, the measured difference was typically a third of that, so a ranking of metals is the calculation's, and may not hold in real contacts. The 25 electron barriers that were calculated at 0.6 eV or less, with 1.5 eV or more for holes, were 0.5 eV too low on average. About a fifth of the library was added after this comparison: most of its magnets, ordered alloys and semimetals, every crystal of over 24 atoms, and those with Pr, Nd or a noble gas. Eleven electron barriers with those metals, seven of them Cr's, were then 0.77 eV off, or 0.43 without Cr on BN, which was 2.2 eV too low. Three more were stopped unfinished.", "properties": {"electron barrier": {"bar": "missed, with an error in a change of substrate of 0.63 eV, against a bar of 0.40 and 1.31 for predicting no change", "least_change_taken_as_resolved": "0.65 eV"}, "hole barrier": {"bar": "missed, with an error in a change of substrate of 0.80 eV, against a bar of 0.40 and 1.71 for predicting no change", "least_change_taken_as_resolved": "0.8 eV"}}, "failed": {"a barrier's change between two metals on one substrate": "an error of 0.44 eV, against a bar of 0.40 and 0.38 for predicting no change", "work of separation": "an error in a change of 1.04 J/m², against a bar of 0.45 and 0.54 for predicting no change"}}, "known_limit": "Against measurements of liquid metals on crystals with a gap, this method's works of separation did worse than predicting no change. They are those of ideal, clean faces, and can be many times the measured ones, above all on diamond, SiC and nitrides.", "warnings": ["Nothing tests how far the two crystals would react in time, or whether this interface could be grown. Other faces, endings or oxygen contents can give very different values."], "substrate": {"formula": "SnO2", "space_group": "P4_2/mnm", "lattice_lengths_A": [4.752, 4.752, 3.205], "face": "(101)", "cells_in_the_ending": 1, "outer_planes_before_relaxing": "O₂, Sn₂ at 0.8 Å, O₂ at 1.6 Å, O₂ at 2.7 Å", "on_the_relaxed_bare_face": "each element's outermost atom lies at a depth of 0.0 Å for O and 0.9 Å for Sn", "hse06_gap_eV": 2.85, "r2scan_rvv10_gap_without_spin_orbit_coupling_eV": 1.75, "spin_orbit_coupling_included": true, "bare_ionisation_energy_eV": 8.7, "bare_electron_affinity_eV": 5.85}, "film": {"formula": "Pt", "space_group": "Fm-3m", "lattice_lengths_A": [3.935, 3.935, 3.935], "face": "(111)", "cells_in_the_ending": 1, "outer_planes_before_relaxing": "Pt, Pt at 2.3 Å", "note": "The lattice lengths are the unstrained crystal's, and the bare levels the strained film's.", "bare_work_function_eV": 5.83}, "fit": "4 cells of Pt(111) on 1 of SnO₂(101), with [1-21] along [010], in 27.2 Å² and 66 atoms; the film is strained by +3.0% and −1.4% in the plane and −0.9% along its normal", "values": {"electron_barrier_eV": 0.55, "hole_barrier_eV": 2.3, "work_of_separation_J_per_m2": 2.29, "shortest_distance_across_A": 2.02, "interface_dipole_eV": -0.58}, "standard_errors": {}, "definitions": {"electron_barrier_eV": "The substrate's conduction edge less the Fermi level.", "hole_barrier_eV": "The Fermi level less the substrate's valence edge.", "work_of_separation_J_per_m2": "The energy to part the interface into two relaxed slabs, with the film still strained.", "shortest_distance_across_A": "The shortest distance between an atom of the substrate and one of the film.", "interface_dipole_eV": "How far joining raises the film's levels against the substrate's, from where a common vacuum level puts them."}, "search": ["the learned potential PET-MAD, with D3's dispersion, relaxed 32 placings, and has a work of separation of 2.22 J/m² for this one", "SnO₂ ends, before relaxing and in one cell of its face, in O₂, Sn₂ at 0.8 Å, O₂ at 1.6 Å, O₂ at 2.7 Å"], "other_endings": [], "bonding": "shortest distance across 2.02 Å (Pt–O, the film's atom first); contacts within 1.17 times their covalent radii and 0.7 Å of both atoms' shortest: Pt–O 7.3 per nm² at 2.02 Å, Pt–Sn 7.3 per nm² at 2.76–2.77 Å", "structure": {"cell_A": [[4.752, 0.0, 0.0], [0.0, 5.732, 0.0], [0.0, 0.0, 44.8]], "symbols": "O O Sn Sn O O O O Sn Sn O O O O Sn Sn O O O O Sn Sn O O O O Sn Sn O O O O Sn Sn O O O O Sn Sn O O Pt Pt Pt Pt Pt Pt Pt Pt Pt Pt Pt Pt Pt Pt Pt Pt Pt Pt Pt Pt Pt Pt Pt Pt", "substrate_atoms": 42, "positions_from_the_learned_potential_A": [[1.49, 3.85, 7.08], [0.88, 0.99, 7.08], [0.18, 5.09, 7.95], [2.19, 2.23, 7.95], [3.29, 0.51, 8.65], [3.84, 3.38, 8.65], [1.46, 2.03, 9.83], [0.92, 4.89, 9.83], [4.72, 3.22, 10.56], [2.41, 0.36, 10.56], [3.3, 4.43, 11.38], [3.82, 1.57, 11.38], [1.45, 0.23, 12.41], [0.92, 3.1, 12.41], [0.0, 1.44, 13.22], [2.38, 4.3, 13.22], [3.3, 2.64, 14.03], [3.83, 5.51, 14.03], [1.45, 4.17, 15.06], [0.92, 1.31, 15.06], [0.0, 5.38, 15.88], [2.38, 2.51, 15.88], [3.3, 0.85, 16.69], [3.83, 3.71, 16.69], [1.45, 2.38, 17.72], [0.92, 5.25, 17.72], [0.0, 3.58, 18.53], [2.38, 0.72, 18.53], [3.3, 4.79, 19.35], [3.83, 1.92, 19.35], [1.46, 0.58, 20.39], [0.91, 3.45, 20.38], [4.73, 1.78, 21.18], [2.4, 4.65, 21.18], [3.28, 2.98, 22.02], [3.85, 0.12, 22.02], [1.45, 4.53, 23.01], [0.92, 1.66, 23.01], [0.07, 5.73, 23.85], [2.31, 2.86, 23.85], [3.3, 1.2, 24.55], [3.82, 4.06, 24.55], [4.49, 5.66, 37.72], [0.51, 4.22, 35.46], [3.66, 1.36, 33.23], [4.41, 5.66, 31.02], [0.43, 4.23, 28.77], [3.61, 4.25, 26.55], [4.49, 2.79, 37.72], [0.51, 1.36, 35.46], [3.66, 4.22, 33.23], [4.41, 2.78, 31.01], [0.4, 1.37, 28.73], [3.56, 1.39, 26.55], [2.11, 1.36, 37.72], [2.89, 5.66, 35.46], [1.28, 2.79, 33.23], [2.03, 1.35, 30.98], [2.78, 5.64, 28.75], [1.13, 5.7, 26.38], [2.11, 4.23, 37.72], [2.89, 2.79, 35.46], [1.28, 5.66, 33.23], [2.03, 4.22, 30.99], [2.79, 2.79, 28.77], [1.27, 2.84, 26.37]], "relaxed_positions_A": [[1.49, 3.85, 7.08], [0.88, 0.99, 7.08], [0.18, 5.09, 7.95], [2.19, 2.23, 7.95], [3.29, 0.51, 8.65], [3.84, 3.38, 8.65], [1.46, 2.03, 9.83], [0.92, 4.89, 9.83], [4.72, 3.22, 10.56], [2.41, 0.36, 10.56], [3.3, 4.43, 11.38], [3.82, 1.57, 11.38], [1.45, 0.23, 12.41], [0.92, 3.1, 12.41], [0.0, 1.44, 13.22], [2.38, 4.3, 13.22], [3.3, 2.64, 14.03], [3.83, 5.51, 14.03], [1.45, 4.17, 15.06], [0.92, 1.31, 15.06], [0.0, 5.38, 15.88], [2.38, 2.51, 15.88], [3.3, 0.85, 16.69], [3.83, 3.71, 16.69], [1.45, 2.38, 17.72], [0.92, 5.25, 17.72], [0.0, 3.58, 18.53], [2.38, 0.72, 18.53], [3.3, 4.79, 19.35], [3.83, 1.92, 19.35], [1.46, 0.59, 20.38], [0.92, 3.45, 20.38], [4.73, 1.79, 21.18], [2.4, 4.65, 21.18], [3.28, 2.99, 22.02], [3.84, 0.12, 22.02], [1.43, 4.52, 23.0], [0.94, 1.65, 23.0], [0.07, 5.73, 23.86], [2.3, 2.86, 23.86], [3.34, 1.24, 24.54], [3.79, 4.1, 24.55], [4.47, 5.67, 37.71], [0.49, 4.23, 35.45], [3.64, 1.37, 33.22], [4.41, 5.67, 31.02], [0.45, 4.23, 28.78], [3.59, 4.24, 26.56], [4.47, 2.8, 37.71], [0.49, 1.37, 35.45], [3.64, 4.23, 33.22], [4.42, 2.79, 31.01], [0.43, 1.38, 28.75], [3.54, 1.36, 26.55], [2.09, 1.37, 37.71], [2.87, 5.67, 35.45], [1.26, 2.8, 33.22], [2.03, 1.36, 30.99], [2.8, 5.65, 28.76], [1.13, 5.69, 26.42], [2.09, 4.24, 37.71], [2.87, 2.8, 35.45], [1.26, 5.67, 33.22], [2.04, 4.24, 31.01], [2.81, 2.8, 28.79], [1.25, 2.83, 26.42]], "largest_force_eV_per_A": 0.079}, "run_times": ["structure search with the learned potential PET-MAD and D3 (66 atoms): 151 s on 16 vCPUs (AMD EPYC).", "r²SCAN+rVV10 potentials and edges of a bulk crystal in our DFT code (6 atoms): 6 s on 16 vCPUs (Intel Xeon).", "HSE06 band edges of a bulk crystal in our DFT code (6 atoms): 5 s on 16 vCPUs (AMD EPYC).", "r²SCAN+rVV10 relaxation of a slab in our DFT code, 3 runs (24 to 66 atoms): 17 to 384 s each on 16 vCPUs (AMD EPYC).", "r²SCAN+rVV10 single point of a slab in our DFT code, 3 runs (24 to 66 atoms): 15 to 136 s each on 16 vCPUs (AMD EPYC)."]}